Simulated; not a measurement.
{"material": "F-43m GaAs(110) on P-4m2 InGaAs₂(100) [zincblende (110)]", "family": "junctions of semiconductors and insulators", "design": {"substrate": "InGaAs2", "film": "GaAs", "fit": 1}, "method": "One abrupt interface between two stoichiometric slabs in vacuum, at 0 K, with the film strained to the substrate. Indices are on the axes of each space group's standard setting. Each crystal was relaxed beforehand in r²SCAN+rVV10 in VASP. The learned potential PET-MAD ranked its faces and endings, and with D3 chose the arrangement, and but for magnetic metals and some other magnets set the film's thinning and inner displacements and each slab's far face, which DFT holds as they are. r²SCAN+rVV10 in our DFT code (PAW, 480 eV, dipole correction) relaxed up to 6 Å on each side of the interface, and the same atoms of each slab alone, for up to three pairs of endings. The values are those of the pair with the highest work of separation less the cost of its two cuts, which is the potential's less what the bare slabs gain in DFT. Band edges are those of the unstrained bulk crystals in HSE06, plus any spin–orbit shift from r²SCAN in VASP, lined up by the atoms' potentials in each slab's middle, and followed to the interface along any field there.", "check_against_measurements": {"summary": "The valence offsets were compared with published measurements on 103 pairs, whatever face was measured, and the conduction offsets on 40, many of them derived from measured gaps. They were 0.91 and 0.93 eV off (root mean square). Half of the valence offsets were within 0.38 eV, but 19 missed by over 1 eV, and the worst by 3.9 eV. Sorted afterwards, those with a face that is said to be made neutral by a partly filled plane, or with a warning of a field, did no better than predicting no change, and those with a gap of over 6 eV were about 1.2 eV off. The work and the dipole are unchecked. About a fifth of the library was added after this comparison: most of its magnets, ordered alloys and semimetals, every crystal of over 24 atoms, and those with Pr, Nd or a noble gas.", "properties": {"valence offset": {"bar": "missed, with a mean error in a change of 0.92 eV, against a bar of 0.35 and 1.76 for predicting no change", "least_change_taken_as_resolved": "0.95 eV"}, "conduction offset": {"bar": "missed, with a mean error in a change of 0.70 eV, against a bar of 0.35 and 1.42 for predicting no change", "least_change_taken_as_resolved": "0.95 eV"}}}, "known_limit": "Our DFT code often warns that a k-mesh, which is shifted off Γ, lacks the crystal's symmetry. For 107 bulk crystals with that warning, the HSE06 gaps were within 0.1 eV of VASP's. Its effect on the slabs is untested.", "warnings": ["Under this face, InGaAs₂'s ordered cell has planes with unlike shares of In and Ga, where a random alloy's are alike. So its bare levels and the values belong to this ordering and ending, and needn't be the alloy's.", "InGaAs₂ is a small ordered cell, which stands for a crystal whose mixed atoms are usually disordered. Its gap and band edges may differ from a random one's by a few tenths of an eV.", "Nothing tests how far the two crystals would react in time, or whether this interface could be grown. Other faces, endings or oxygen contents can give very different values."], "substrate": {"formula": "InGaAs2", "space_group": "P-4m2", "lattice_lengths_A": [4.129, 4.129, 5.929], "face": "(100)", "cells_in_the_ending": 1, "outer_planes_before_relaxing": "GaAs, InAs at 2.1 Å", "on_the_relaxed_bare_face": "each element's outermost atom lies at a depth of 0.0 Å for As, 0.8 Å for Ga and 2.2 Å for In", "hse06_gap_eV": 0.56, "r2scan_rvv10_gap_without_spin_orbit_coupling_eV": 0.33, "spin_orbit_coupling_included": true, "bare_ionisation_energy_eV": 5.18, "bare_electron_affinity_eV": 4.62}, "film": {"formula": "GaAs", "space_group": "F-43m", "lattice_lengths_A": [5.65, 5.65, 5.65], "face": "(110)", "cells_in_the_ending": 1, "outer_planes_before_relaxing": "GaAs, GaAs at 2.0 Å", "on_the_relaxed_bare_face": "each element's outermost atom lies at a depth of 0.0 Å for As and 0.7 Å for Ga", "note": "The lattice lengths are the unstrained crystal's, and the bare levels the strained film's.", "hse06_gap_eV": 1.31, "r2scan_rvv10_gap_without_spin_orbit_coupling_eV": 1.02, "spin_orbit_coupling_included": true, "bare_ionisation_energy_eV": 5.29, "bare_electron_affinity_eV": 3.98}, "fit": "1 cell of GaAs(110) on 1 of InGaAs₂(100), with [1-10] along [010], in 24.5 Å² and 48 atoms; the film is strained by +4.9% and +3.4% in the plane and −1.9% along its normal", "values": {"valence_offset_eV": -0.13, "conduction_offset_eV": 0.62, "work_of_separation_J_per_m2": 1.58, "shortest_distance_across_A": 2.46, "interface_dipole_eV": -0.03, "alignment": "between types I and II, as the two valence edges are nearly level"}, "standard_errors": {"work_of_separation_J_per_m2": 0.02, "valence_offset_eV": 0.01, "conduction_offset_eV": 0.01, "interface_dipole_eV": 0.12, "shortest_distance_across_A": 0.01}, "definitions": {"valence_offset_eV": "The film's valence edge less the substrate's.", "conduction_offset_eV": "The film's conduction edge less the substrate's.", "work_of_separation_J_per_m2": "The energy to part the interface into two relaxed slabs, with the film still strained.", "shortest_distance_across_A": "The shortest distance between an atom of the substrate and one of the film.", "interface_dipole_eV": "How far joining raises the film's levels against the substrate's, from where a common vacuum level puts them.", "standard_errors": "Rough allowances for tied endings, a field in a slab, charge in r²SCAN's bands or a semimetal's gap on the k-mesh. They aren't statistical, and leave out the method's own error."}, "search": ["the learned potential PET-MAD, with D3's dispersion, relaxed 32 placings of 2 pairs of endings, and has a work of separation of 1.52 J/m² for this one", "InGaAs₂ ends, before relaxing and in one cell of its face, in GaAs, InAs at 2.1 Å", "GaAs ends, before relaxing and in one cell of its face, in GaAs, GaAs at 2.0 Å", "InGaAs₂'s indices are on its ordered cell's axes, and its (100) is the (110) face of its parent zincblende"], "other_endings": ["in the same DFT with InGaAs₂ ending in InAs, GaAs at 2.1 Å, which ranks 0.03 J/m² behind: valence offset −0.11 eV, conduction offset +0.64 eV, dipole +0.22 eV and work of separation 1.55 J/m², with a bare ionisation energy of 4.96 eV for InGaAs₂ and Ga–As nearest across (its joined cell's furthest atom, of As, moved 0.07 Å)", "another pair of endings ties with the first, in this ranking or in the potential's alone, so its values could have come first"], "bonding": "shortest distance across 2.46 Å (Ga–As, the film's atom first); contacts within 1.17 times their covalent radii and 0.7 Å of both atoms' shortest: Ga–As 4.1 per nm² at 2.46 Å, As–Ga 4.1 per nm² at 2.48 Å", "structure": {"cell_A": [[4.129, 0.0, 0.0], [0.0, 5.929, 0.0], [0.0, 0.0, 60.48]], "symbols": "In As Ga As In As Ga As In As Ga As In As Ga As In As Ga As In As Ga As Ga As Ga As Ga As Ga As Ga As Ga As Ga As Ga As Ga As Ga As Ga As Ga As", "substrate_atoms": 24, "positions_from_the_learned_potential_A": [[4.12, 5.51, 7.6], [2.06, 4.1, 6.96], [2.07, 2.98, 9.16], [0.0, 1.6, 9.2], [0.0, 5.92, 11.3], [2.06, 4.31, 11.27], [2.06, 2.96, 13.35], [0.0, 1.6, 13.35], [0.0, 0.0, 15.41], [2.06, 4.33, 15.41], [2.06, 2.96, 17.47], [0.0, 1.6, 17.47], [0.0, 0.0, 19.54], [2.06, 4.33, 19.54], [2.06, 2.96, 21.6], [0.0, 1.6, 21.6], [0.0, 0.0, 23.67], [2.06, 4.33, 23.67], [2.06, 2.96, 25.72], [4.13, 1.59, 25.74], [4.13, 0.0, 27.82], [2.06, 4.32, 27.77], [2.06, 2.99, 29.85], [4.13, 1.59, 29.91], [2.06, 2.62, 52.87], [4.13, 1.44, 53.52], [0.0, 0.07, 51.46], [2.07, 4.56, 51.39], [2.06, 3.02, 49.42], [4.13, 1.55, 49.43], [4.12, 0.06, 47.47], [2.06, 4.54, 47.47], [2.06, 3.03, 45.51], [4.13, 1.57, 45.51], [4.12, 0.06, 43.55], [2.06, 4.54, 43.55], [2.06, 3.03, 41.59], [4.13, 1.57, 41.59], [4.12, 0.06, 39.63], [2.06, 4.54, 39.63], [2.06, 3.03, 37.67], [4.13, 1.57, 37.67], [4.13, 0.06, 35.72], [2.06, 4.54, 35.71], [2.06, 3.03, 33.75], [4.13, 1.57, 33.77], [0.0, 0.05, 31.83], [2.06, 4.54, 31.78]], "relaxed_positions_A": [[4.12, 5.51, 7.6], [2.06, 4.1, 6.96], [2.07, 2.98, 9.16], [0.0, 1.6, 9.2], [0.0, 5.92, 11.3], [2.06, 4.31, 11.27], [2.06, 2.96, 13.35], [0.0, 1.6, 13.35], [0.0, 0.0, 15.41], [2.06, 4.33, 15.41], [2.06, 2.96, 17.47], [0.0, 1.6, 17.47], [0.0, 0.0, 19.54], [2.06, 4.33, 19.54], [2.06, 2.96, 21.6], [0.0, 1.6, 21.6], [0.0, 0.0, 23.67], [2.06, 4.33, 23.67], [2.06, 2.96, 25.72], [4.13, 1.59, 25.74], [4.13, 0.0, 27.82], [2.06, 4.32, 27.77], [2.06, 2.99, 29.85], [4.13, 1.59, 29.91], [2.06, 2.62, 52.87], [4.13, 1.44, 53.52], [0.0, 0.07, 51.46], [2.07, 4.56, 51.39], [2.06, 3.02, 49.42], [4.13, 1.55, 49.43], [4.12, 0.06, 47.47], [2.06, 4.54, 47.47], [2.06, 3.03, 45.51], [4.13, 1.57, 45.51], [4.12, 0.06, 43.55], [2.06, 4.54, 43.55], [2.06, 3.03, 41.59], [4.13, 1.57, 41.59], [4.12, 0.06, 39.63], [2.06, 4.54, 39.63], [2.06, 3.03, 37.67], [4.13, 1.57, 37.67], [4.13, 0.06, 35.72], [2.06, 4.54, 35.71], [2.06, 3.03, 33.75], [4.13, 1.57, 33.77], [0.0, 0.05, 31.83], [2.06, 4.54, 31.78]], "largest_force_eV_per_A": 0.057}, "run_times": ["structure search with the learned potential PET-MAD and D3 (48 atoms): 100 s on 16 vCPUs (AMD EPYC).", "r²SCAN+rVV10 potentials and edges of a bulk crystal in our DFT code, 2 runs (2 to 4 atoms): 6 to 9 s each on 16 vCPUs (AMD EPYC, Intel Xeon).", "HSE06 band edges of a bulk crystal in our DFT code, 2 runs (2 to 4 atoms): 7 to 11 s each on 16 vCPUs (AMD EPYC, Intel Xeon).", "r²SCAN+rVV10 relaxation of a slab in our DFT code, 5 runs (24 to 48 atoms): 19 to 64 s each on 16 vCPUs (AMD EPYC).", "r²SCAN+rVV10 single point of a slab in our DFT code, 5 runs (24 to 48 atoms): 19 to 90 s each on 16 vCPUs (AMD EPYC)."]}